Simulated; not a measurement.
{"material": "Im-3m K(111) on P6₃/mmc TlInS₂(0001)", "family": "metals on semiconductors and insulators", "design": {"substrate": "TlInS2", "film": "K", "fit": 1}, "method": "One abrupt interface between two stoichiometric slabs in vacuum, at 0 K, with the film strained to the substrate. Indices are on the axes of each space group's standard setting. Each crystal was relaxed beforehand in r²SCAN+rVV10 in VASP. The learned potential PET-MAD ranked its faces and endings, and with D3 chose the arrangement, and but for magnetic metals and some other magnets set the film's thinning and inner displacements and each slab's far face, which DFT holds as they are. r²SCAN+rVV10 in our DFT code (PAW, 480 eV, dipole correction) relaxed up to 6 Å on each side of the interface, and the same atoms of each slab alone, for up to three pairs of endings. The values are those of the pair with the highest work of separation less the cost of its two cuts, which is the potential's less what the bare slabs gain in DFT. Band edges are those of the unstrained bulk crystals in HSE06, plus any spin–orbit shift from r²SCAN in VASP, lined up by the atoms' potentials in each slab's middle, and followed to the interface along any field there.", "check_against_measurements": {"summary": "The barriers were compared with published measurements on 249 pairs, whatever face was measured and with a pair's two barriers related by its measured gap, and were 0.45 eV off for electrons and 0.53 for holes (root mean square), with the largest misses on wide gaps. Their differences between two substrates under one metal beat predicting none, though for electrons only narrowly without the gaps of over 5 eV, but those between two metals on one substrate didn't: they were 0.44 eV off against 0.38, though 70% of those measured at 0.2 eV or more had the right sign. The works were compared with those of 62 pairs, mostly from liquid drops on ceramics or glass and then raised by 28% (the median by which the solid metals' calculated surface energies exceed their liquids' measured surface tensions), and were 0.76 J/m² too high on average, most of all on nitrides, SiC and diamond, and their differences were worse than predicting none (1.04 against 0.54 J/m²). The dipole is unchecked. Where two metals' barriers were calculated to differ by 0.65 eV or more, the measured difference was typically a third of that, so a ranking of metals is the calculation's, and may not hold in real contacts. The 25 electron barriers that were calculated at 0.6 eV or less, with 1.5 eV or more for holes, were 0.5 eV too low on average. About a fifth of the library was added after this comparison: most of its magnets, ordered alloys and semimetals, every crystal of over 24 atoms, and those with Pr, Nd or a noble gas. Eleven electron barriers with those metals, seven of them Cr's, were then 0.77 eV off, or 0.43 without Cr on BN, which was 2.2 eV too low. Three more were stopped unfinished.", "properties": {"electron barrier": {"bar": "missed, with an error in a change of substrate of 0.63 eV, against a bar of 0.40 and 1.31 for predicting no change", "least_change_taken_as_resolved": "0.65 eV"}, "hole barrier": {"bar": "missed, with an error in a change of substrate of 0.80 eV, against a bar of 0.40 and 1.71 for predicting no change", "least_change_taken_as_resolved": "0.8 eV"}}, "failed": {"a barrier's change between two metals on one substrate": "an error of 0.44 eV, against a bar of 0.40 and 0.38 for predicting no change", "work of separation": "an error in a change of 1.04 J/m², against a bar of 0.45 and 0.54 for predicting no change"}}, "known_limit": "Against measurements of liquid metals on crystals with a gap, this method's works of separation did worse than predicting no change. They are those of ideal, clean faces, and can be many times the measured ones, above all on diamond, SiC and nitrides.", "warnings": ["Spin–orbit coupling may close or invert TlInS₂'s gap, which these edges don't allow for, so they may be out by a few tenths of an eV.", "Nothing tests how far the two crystals would react in time, or whether this interface could be grown. Other faces, endings or oxygen contents can give very different values."], "caution": "Some of these results are doubtful; see the notes after them.", "substrate": {"formula": "TlInS2", "space_group": "P6_3/mmc", "lattice_lengths_A": [3.842, 3.842, 14.867], "face": "(0001)", "cells_in_the_ending": 2, "outer_planes_before_relaxing": "Tl, S₂ at 2.3 Å", "on_the_relaxed_bare_face": "each element's outermost atom lies at a depth of 0.0 Å for Tl, 1.9 Å for S and 3.3 Å for In", "hse06_gap_eV": 0.78, "r2scan_rvv10_gap_without_spin_orbit_coupling_eV": 0.55, "spin_orbit_coupling_included": true, "bare_ionisation_energy_eV": 4.32, "bare_electron_affinity_eV": 3.54}, "film": {"formula": "K", "space_group": "Im-3m", "lattice_lengths_A": [5.304, 5.304, 5.304], "face": "(111)", "cells_in_the_ending": 1, "outer_planes_before_relaxing": "K, K at 1.5 Å", "note": "The lattice lengths are the unstrained crystal's, and the bare levels the strained film's.", "bare_work_function_eV": 2.29}, "fit": "1 cell of K(111) on 4 of TlInS₂(0001), with [1-10] along [11-20], in 51.1 Å² and 56 atoms; the film is strained by +2.4% and +2.4% in the plane and −0.7% along its normal", "values": {"electron_barrier_eV": -0.35, "hole_barrier_eV": 1.13, "work_of_separation_J_per_m2": 0.84, "shortest_distance_across_A": 2.96, "interface_dipole_eV": -0.9}, "standard_errors": {"electron_barrier_eV": 0.35, "hole_barrier_eV": 0.35, "interface_dipole_eV": 0.35}, "definitions": {"electron_barrier_eV": "The substrate's conduction edge less the Fermi level.", "hole_barrier_eV": "The Fermi level less the substrate's valence edge.", "work_of_separation_J_per_m2": "The energy to part the interface into two relaxed slabs, with the film still strained.", "shortest_distance_across_A": "The shortest distance between an atom of the substrate and one of the film.", "interface_dipole_eV": "How far joining raises the film's levels against the substrate's, from where a common vacuum level puts them.", "standard_errors": "Rough allowances for tied endings, a field in a slab, charge in r²SCAN's bands or a semimetal's gap on the k-mesh. They aren't statistical, and leave out the method's own error."}, "search": ["the learned potential PET-MAD, with D3's dispersion, relaxed 32 placings, and has a work of separation of 0.96 J/m² for this one", "TlInS₂(0001) is made neutral by a partly filled outer plane, and ends, before relaxing and in 2 cells of its face, in Tl, S₂ at 2.3 Å"], "other_endings": [], "bonding": "shortest distance across 2.96 Å (K–S, the film's atom first); contacts within 1.17 times their covalent radii and 0.7 Å of both atoms' shortest: K–S 11.7 per nm² at 2.96–3.15 Å, K–Tl 7.8 per nm² at 3.64–4.07 Å", "structure": {"cell_A": [[-7.684, 0.0, 0.0], [3.842, -6.655, 0.0], [0.0, 0.0, 44.8]], "symbols": "Tl S S In In S S Tl Tl S S In In S S Tl Tl S S In In S S Tl Tl S S In In S S Tl Tl S S In In S S Tl Tl S S In In S S Tl K K K K K K K K", "substrate_atoms": 48, "positions_from_the_learned_potential_A": [[-1.89, -5.52, 6.64], [-1.94, -1.12, 8.61], [-3.83, -4.43, 8.58], [1.9, -3.34, 10.04], [-1.9, -3.32, 10.03], [0.02, -2.21, 11.48], [-1.94, -5.56, 11.47], [-1.92, -1.11, 13.75], [-3.84, -4.44, 13.75], [0.0, -2.22, 16.02], [-1.92, -5.55, 16.02], [-5.76, -3.33, 17.47], [-1.92, -3.33, 17.47], [-1.92, -1.11, 18.91], [-3.84, -4.44, 18.91], [0.0, -2.22, 21.18], [-1.92, -5.55, 21.18], [-1.93, -1.11, 23.65], [-3.85, -4.43, 23.61], [-5.76, -3.32, 25.02], [-1.93, -3.33, 25.0], [0.03, -2.17, 26.55], [-1.96, -5.56, 26.51], [-3.95, -4.43, 28.58], [-3.81, -2.2, 6.64], [-0.02, -4.44, 8.61], [-5.75, -1.1, 8.58], [-0.02, -0.01, 10.04], [0.02, -6.64, 10.03], [1.94, -5.53, 11.48], [-3.86, -2.23, 11.47], [0.0, -4.44, 13.75], [-5.76, -1.11, 13.75], [1.92, -5.55, 16.02], [-3.84, -2.22, 16.02], [0.0, 0.0, 17.47], [-3.84, 0.0, 17.47], [0.0, -4.44, 18.91], [-5.76, -1.11, 18.91], [1.92, -5.55, 21.18], [-3.84, -2.22, 21.18], [0.01, -4.43, 23.64], [-5.77, -1.11, 23.61], [-3.84, -6.65, 25.0], [-0.02, -6.65, 25.0], [1.97, -5.54, 26.55], [-3.86, -2.22, 26.56], [-5.81, -1.21, 28.59], [-2.0, -1.08, 38.16], [1.84, -3.31, 36.93], [-2.01, -5.54, 35.61], [-2.02, -1.12, 33.81], [1.85, -3.34, 32.12], [-2.25, -5.71, 31.53], [-1.96, -1.12, 28.77], [-0.04, -4.46, 28.5]], "relaxed_positions_A": [[-1.89, -5.52, 6.64], [-1.94, -1.12, 8.61], [-3.83, -4.43, 8.58], [1.9, -3.34, 10.04], [-1.9, -3.32, 10.03], [0.02, -2.21, 11.48], [-1.94, -5.56, 11.47], [-1.92, -1.11, 13.75], [-3.84, -4.44, 13.75], [0.0, -2.22, 16.02], [-1.92, -5.55, 16.02], [-5.76, -3.33, 17.47], [-1.92, -3.33, 17.47], [-1.92, -1.11, 18.91], [-3.84, -4.44, 18.91], [0.0, -2.22, 21.18], [-1.92, -5.55, 21.18], [-1.91, -1.1, 23.55], [-3.86, -4.43, 23.51], [-5.75, -3.32, 24.95], [-1.92, -3.34, 24.92], [0.06, -2.17, 26.46], [-1.92, -5.54, 26.38], [-4.04, -4.37, 28.56], [-3.81, -2.2, 6.64], [-0.02, -4.44, 8.61], [-5.75, -1.1, 8.58], [-0.02, -0.01, 10.04], [0.02, -6.64, 10.03], [1.94, -5.53, 11.48], [-3.86, -2.23, 11.47], [0.0, -4.44, 13.75], [-5.76, -1.11, 13.75], [1.92, -5.55, 16.02], [-3.84, -2.22, 16.02], [0.0, 0.0, 17.47], [-3.84, 0.0, 17.47], [0.0, -4.44, 18.91], [-5.76, -1.11, 18.91], [1.92, -5.55, 21.18], [-3.84, -2.22, 21.18], [0.03, -4.42, 23.53], [-5.76, -1.12, 23.51], [-3.82, -6.64, 24.94], [-0.01, -6.65, 24.92], [1.99, -5.52, 26.46], [-3.83, -2.21, 26.46], [-5.8, -1.31, 28.56], [-2.01, -1.11, 38.09], [1.82, -3.34, 36.86], [-2.03, -5.57, 35.54], [-2.04, -1.14, 33.74], [1.86, -3.34, 32.07], [-2.31, -5.75, 31.45], [-1.94, -1.12, 28.67], [-0.09, -4.49, 28.45]], "largest_force_eV_per_A": 0.017}, "notes_on_the_results": {"warnings": ["TlInS₂'s bare levels, and so the dipole, are those of its partly filled plane, and may be far from a real surface's. So may the line-up, where the crystals hardly bond.", "The Fermi level has reached r²SCAN's own conduction band, whose carriers hold it back, so the barriers are less sure. The edges are read just behind the relaxed atoms.", "A negative barrier's size isn't reliable, since the edges were corrected after the charge had settled, and the k-mesh misses the band's extremum. It means that there is little or no barrier, and that the other is about the gap.", "The joined cell has rearranged, moving an atom of K in K by 2.3 Å, and another search could end elsewhere.", "In the joined cell, through much of the slab of K, some distances between neighbours have changed by about 0.5 Å beyond any strain, so it may no longer have the structure that is named."]}, "run_times": ["structure search with the learned potential PET-MAD and D3 (56 atoms): 160 s on 16 vCPUs (AMD EPYC).", "r²SCAN+rVV10 potentials and edges of a bulk crystal in our DFT code (8 atoms): 5 s on 16 vCPUs (AMD EPYC).", "HSE06 band edges of a bulk crystal in our DFT code (8 atoms): 12 s on 16 vCPUs (AMD EPYC).", "r²SCAN+rVV10 relaxation of a slab in our DFT code, 2 runs (48 to 56 atoms): 143 to 197 s each on 16 vCPUs (Intel Xeon).", "r²SCAN+rVV10 single point of a slab in our DFT code, 2 runs (48 to 56 atoms): 102 to 206 s each on 16 vCPUs (Intel Xeon).", "r²SCAN+rVV10 relaxation of a slab in our DFT code (8 atoms): 39 s on 16 vCPUs (Intel Xeon).", "r²SCAN+rVV10 single point of a slab in our DFT code (8 atoms): 33 s on 16 vCPUs (Intel Xeon)."]}